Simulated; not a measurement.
{"series": "Guests on sites of As at the antiphase boundary on (1 1 0) in zinc-blende AlAs", "what_changes": "the guest", "about": "These values are gathered from the members' own records, and the series may have further members that aren't given here. A pair of members is compared in the methods that have both. The methods disagree on it if two put it in opposite orders, each by more than any stated margin, and it's otherwise too close to tell if one is within that margin. Signs are counted likewise. A percentage is null where the mean size is within the margin. Agreement between methods doesn't show that they're right.", "quantities": [{"quantity": "the segregation energy on the site nearest the fault's middle, in eV", "methods_and_checks": ["Each energy is against a site far from the fault, and is negative where the fault binds the guest. r²SCAN relaxed a member in the DFT code, with plane waves and PAW, and any other functional is a single point on that structure, scaled to its own volume but for HSE06 and TASK. No segregation energy has been checked against a measurement."], "members": [{"member": "a vacancy of As, at a charge of +1", "note": "The two farthest sites differ by 0.080 eV, or 6% of the largest energy near the fault, so the reference is that uncertain.", "r2SCAN": -1.311, "HSE06": -1.295, "PBEsol": -1.156}, {"member": "C on a site of As, at a charge of −1", "note": "The two farthest sites differ by 0.079 eV, or 22% of the largest energy near the fault, so the reference is that uncertain.", "r2SCAN": 0.36, "HSE06": 0.329, "PBEsol": 0.316}, {"member": "N on a site of As, neutral", "note": "The two farthest sites differ by 0.115 eV, or 18% of the largest energy near the fault, so the reference is that uncertain.", "r2SCAN": 0.632, "HSE06": 0.619, "PBEsol": 0.569}, {"member": "O on a site of As, at a charge of +1", "note": "In HSE06 the DFT code warned of gap_may_close. That is a numerical caution on a cell with little or no gap, and not a finding. The two farthest sites differ by 0.139 eV, or 23% of the largest energy near the fault, so the reference is that uncertain. At some sites the cell has almost no gap, so a level is partly filled, and the guest needn't have the cell's charge. ", "r2SCAN": -0.594, "HSE06": -0.123, "PBEsol": -0.653}, {"member": "Si on a site of As, at a charge of −1", "note": "The two farthest sites differ by 0.028 eV, or 5% of the largest energy near the fault, so the reference is that uncertain.", "r2SCAN": -0.588, "HSE06": -0.577, "PBEsol": -0.522}, {"member": "P on a site of As, neutral", "note": "The two farthest sites differ by 0.018 eV, or 26% of the largest energy near the fault, so the reference is that uncertain.", "r2SCAN": 0.068, "HSE06": 0.07, "PBEsol": 0.062}, {"member": "S on a site of As, at a charge of +1", "note": "The two farthest sites differ by 0.040 eV, or 7% of the largest energy near the fault, so the reference is that uncertain.", "r2SCAN": 0.558, "HSE06": 0.569, "PBEsol": 0.501}, {"member": "Ge on a site of As, at a charge of −1", "note": "The two farthest sites differ by 0.032 eV, or 6% of the largest energy near the fault, so the reference is that uncertain.", "r2SCAN": -0.511, "HSE06": -0.518, "PBEsol": -0.453}, {"member": "Se on a site of As, at a charge of +1", "r2SCAN": 0.439, "HSE06": 0.452, "PBEsol": 0.396}, {"member": "Sn on a site of As, at a charge of −1", "note": "The two farthest sites differ by 0.084 eV, or 10% of the largest energy near the fault, so the reference is that uncertain.", "r2SCAN": -0.842, "HSE06": -0.818, "PBEsol": -0.729}, {"member": "Sb on a site of As, neutral", "note": "The two farthest sites differ by 0.046 eV, or 14% of the largest energy near the fault, so the reference is that uncertain.", "r2SCAN": -0.34, "HSE06": -0.315, "PBEsol": -0.291}, {"member": "Te on a site of As, at a charge of +1", "note": "The two farthest sites differ by 0.027 eV, or 20% of the largest energy near the fault, so the reference is that uncertain.", "r2SCAN": 0.134, "HSE06": 0.162, "PBEsol": 0.132}, {"member": "Bi on a site of As, neutral", "note": "The two farthest sites differ by 0.062 eV, or 13% of the largest energy near the fault, so the reference is that uncertain.", "r2SCAN": -0.463, "HSE06": -0.42, "PBEsol": -0.403}], "agreement": {"margin": 0.01, "all methods": {"on_each_member's_sign": {"agree": 13, "disagree": 0}, "on_each_pair's_order": {"agree": 74, "disagree": 4}}, "HSE06 against r2SCAN": {"on_each_member's_sign": {"agree": 13, "disagree": 0}, "on_each_pair's_order": {"agree": 74, "disagree": 3, "too_close_to_tell": 1}, "mean_difference": 0.0456, "mean_absolute_difference_as_percent_of_the_mean_size": 10.2, "mean_absolute_difference_in_changes_between_members_as_percent_of_their_mean_size": 12.9}, "PBEsol against r2SCAN": {"on_each_member's_sign": {"agree": 13, "disagree": 0}, "on_each_pair's_order": {"agree": 77, "disagree": 0, "too_close_to_tell": 1}, "mean_difference": 0.0175, "mean_absolute_difference_as_percent_of_the_mean_size": 11.3, "mean_absolute_difference_in_changes_between_members_as_percent_of_their_mean_size": 11.8}}}, {"quantity": "the segregation energy on the next site, 3.1 Å from the fault's middle, in eV", "methods_and_checks": ["Each energy is against a site far from the fault, and is negative where the fault binds the guest. r²SCAN relaxed a member in the DFT code, with plane waves and PAW, and any other functional is a single point on that structure, scaled to its own volume but for HSE06 and TASK. No segregation energy has been checked against a measurement."], "members": [{"member": "a vacancy of As, at a charge of +1", "note": "The two farthest sites differ by 0.080 eV, or 6% of the largest energy near the fault, so the reference is that uncertain.", "r2SCAN": -0.364, "HSE06": -0.35, "PBEsol": -0.403}, {"member": "C on a site of As, at a charge of −1", "note": "The two farthest sites differ by 0.079 eV, or 22% of the largest energy near the fault, so the reference is that uncertain.", "r2SCAN": -0.138, "HSE06": -0.141, "PBEsol": -0.136}, {"member": "N on a site of As, neutral", "note": "The two farthest sites differ by 0.115 eV, or 18% of the largest energy near the fault, so the reference is that uncertain.", "r2SCAN": -0.328, "HSE06": -0.325, "PBEsol": -0.319}, {"member": "O on a site of As, at a charge of +1", "note": "In HSE06 the DFT code warned of gap_may_close. That is a numerical caution on a cell with little or no gap, and not a finding. The two farthest sites differ by 0.139 eV, or 23% of the largest energy near the fault, so the reference is that uncertain. At some sites the cell has almost no gap, so a level is partly filled, and the guest needn't have the cell's charge. ", "r2SCAN": -0.4, "HSE06": -0.386, "PBEsol": -0.386}, {"member": "Si on a site of As, at a charge of −1", "note": "The two farthest sites differ by 0.028 eV, or 5% of the largest energy near the fault, so the reference is that uncertain.", "r2SCAN": 0.047, "HSE06": 0.049, "PBEsol": 0.044}, {"member": "P on a site of As, neutral", "note": "The two farthest sites differ by 0.018 eV, or 26% of the largest energy near the fault, so the reference is that uncertain.", "r2SCAN": -0.033, "HSE06": -0.034, "PBEsol": -0.032}, {"member": "S on a site of As, at a charge of +1", "note": "The two farthest sites differ by 0.040 eV, or 7% of the largest energy near the fault, so the reference is that uncertain.", "r2SCAN": -0.114, "HSE06": -0.113, "PBEsol": -0.115}, {"member": "Ge on a site of As, at a charge of −1", "note": "The two farthest sites differ by 0.032 eV, or 6% of the largest energy near the fault, so the reference is that uncertain.", "r2SCAN": 0.053, "HSE06": 0.056, "PBEsol": 0.05}, {"member": "Se on a site of As, at a charge of +1", "r2SCAN": -0.058, "HSE06": -0.058, "PBEsol": -0.059}, {"member": "Sn on a site of As, at a charge of −1", "note": "The two farthest sites differ by 0.084 eV, or 10% of the largest energy near the fault, so the reference is that uncertain.", "r2SCAN": 0.084, "HSE06": 0.091, "PBEsol": 0.081}, {"member": "Sb on a site of As, neutral", "note": "The two farthest sites differ by 0.046 eV, or 14% of the largest energy near the fault, so the reference is that uncertain.", "r2SCAN": 0.057, "HSE06": 0.059, "PBEsol": 0.056}, {"member": "Te on a site of As, at a charge of +1", "note": "The two farthest sites differ by 0.027 eV, or 20% of the largest energy near the fault, so the reference is that uncertain.", "r2SCAN": 0.013, "HSE06": 0.013, "PBEsol": 0.011}, {"member": "Bi on a site of As, neutral", "note": "The two farthest sites differ by 0.062 eV, or 13% of the largest energy near the fault, so the reference is that uncertain.", "r2SCAN": 0.064, "HSE06": 0.068, "PBEsol": 0.062}], "agreement": {"margin": 0.01, "all methods": {"on_each_member's_sign": {"agree": 13, "disagree": 0}, "on_each_pair's_order": {"agree": 73, "disagree": 1, "too_close_to_tell": 4}}, "HSE06 against r2SCAN": {"on_each_member's_sign": {"agree": 13, "disagree": 0}, "on_each_pair's_order": {"agree": 74, "disagree": 0, "too_close_to_tell": 4}, "mean_difference": 0.00354, "mean_absolute_difference_as_percent_of_the_mean_size": 3.1, "mean_absolute_difference_in_changes_between_members_as_percent_of_their_mean_size": 2.9}, "PBEsol against r2SCAN": {"on_each_member's_sign": {"agree": 13, "disagree": 0}, "on_each_pair's_order": {"agree": 73, "disagree": 1, "too_close_to_tell": 4}, "mean_difference": -0.00223, "mean_absolute_difference_as_percent_of_the_mean_size": 4.6, "mean_absolute_difference_in_changes_between_members_as_percent_of_their_mean_size": 5.5}}}]}